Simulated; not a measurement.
{"formula": "MnAl4", "space_group": "Cm", "property": "orbital make-up of the electronic states", "method": {"name": "r²SCAN, with Löwdin's projections of the states", "program": "our DFT code", "known_error": "In our tests on 61 crystals, our DFT code and VASP agreed within 0.05 eV on a centre and 1 point on a share nine times in ten, but another choice of orbitals often changes a share by 10 to 60% of itself, and typically moves a centre by 0.1 eV, or by 0.3 for an early metal's d and 0.7 for a metal's p."}, "notes": ["Our DFT code projects the states on free atoms' orbitals, made orthogonal by Löwdin's method, and our own script averages over energy, so counts and shares are approximate.", "A shell's centre is the mean energy of the middle 80% of its filled states, over all its element's atoms, and its marks are the means around their 10% and 90% points. Its count includes its share of the bonds, so a formally empty shell has one too.", "Energies are from the Fermi level, and states are counted down to −12 eV, or −17 for Al 3p. A shell may have gaps between its marks, so its centre is a mean and needn't be a level. Weight in a distant band can pull a mark far out, and the centre too.", "Densities of states are of both spins, and are converged to about 5%, except beside narrow peaks and in dips. Those at the Fermi level are averaged over about 0.1 eV, so beside a steep edge they take in its tail.", "The rest of the states lies in shells that aren't named, such as most elements' outer s, or in no orbital, as between the atoms. Most metals' empty p shells aren't projected on, so their neighbours' counts and shares take in part of that weight.", "The remaining notes are on the crystal's structure and ground state.", "r²SCAN can give a metal moments that are too large, or that the real one lacks, and can choose the wrong order."], "caution": "The crystal's structure or ground state is in some doubt; see the notes after the results.", "values": {"filled_shells": {"Mn 3d": {"electrons_per_atom": 6.1, "centre_eV": -2.17, "lower_mark_eV": -4.0, "upper_mark_eV": -0.6}, "Al 3p": {"electrons_per_atom": 2.2, "centre_eV": -4.33, "lower_mark_eV": -8.7, "upper_mark_eV": -1.1}}, "states_at_the_fermi_level_per_eV_per_atom": 0.25, "mean_states_per_eV_per_atom_in_ranges_from_the_fermi_level": {"−1.5 to 0 eV": 0.46, "−0.3 to 0 eV": 0.32, "0 to 0.3 eV": 0.27, "0 to 1.5 eV": 0.42}, "shares_at_the_fermi_level_percent": {"Mn 3d": 44, "Al 3p": 40, "the rest": 16}, "states_at_the_fermi_level_per_eV_per_atom_of_its_element": {"Mn 3d": 0.55, "Al 3p": 0.13}}, "structure": {"cell": {"a": 5.106, "b": 17.383, "c": 5.033, "beta": 99.64}, "sites": [["Mn", "2a", 0, 0, 0], ["Mn", "4b", 0.1422, 0.3621, 0.6545], ["Al", "2a", 0.4908, 0, 0.8433], ["Al", "2a", 0.8354, 0, 0.4806], ["Al", "4b", 0.1512, 0.118, 0.7731], ["Al", "4b", 0.2689, 0.2295, 0.3972], ["Al", "4b", 0.3063, 0.3743, 0.1727], ["Al", "4b", 0.3267, 0.0754, 0.3053], ["Al", "4b", 0.4525, 0.2466, 0.9119]], "relaxed_in": "r²SCAN", "starting_structure": "a guess, made by putting other elements into another crystal's structure, and relaxing or resizing it with learned potentials"}, "ground_state": {"method": "r²SCAN", "program": "our DFT code", "energy_above_hull_meV_per_atom": 28, "magnetic_order": "antiferromagnetic"}, "notes_on_the_results": {"notes": ["Within 1.5 eV of the Fermi level the density of states, per eV and atom and averaged over about 0.1 eV, is highest (0.58) at −1.40 eV. Within 1.5 eV of the Fermi level it is lowest (0.25) at the Fermi level.", "The remaining notes are on the crystal's structure and ground state.", "In its magnetic order, a distortion shifts atoms by up to 0.01 Å, which is averaged out in the structure that is given."]}, "run_times": {"this_property": ["Our DFT code, r²SCAN single point with density of states (30 atoms, 120 k-points, 720-point k-mesh for the density of states, spin-polarised): 4.1 min on 16 vCPUs (AMD EPYC)."]}}